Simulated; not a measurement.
{"material": "P-3m1 HfS₂(0001) on P2₁/m V₂O₅(001)", "family": "junctions of semiconductors and insulators", "design": {"substrate": "V2O5", "film": "HfS2", "fit": 1}, "method": "One abrupt interface between two stoichiometric slabs in vacuum, at 0 K, with the film strained to the substrate. Indices are on the axes of each space group's standard setting. Each crystal was relaxed beforehand in r²SCAN+rVV10 in VASP. The learned potential PET-MAD ranked its faces and endings, and with D3 chose the arrangement, and but for magnetic metals and some other magnets set the film's thinning and inner displacements and each slab's far face, which DFT holds as they are. r²SCAN+rVV10 in our DFT code (PAW, 480 eV, dipole correction) relaxed up to 6 Å on each side of the interface, and the same atoms of each slab alone, for up to three pairs of endings. The values are those of the pair with the highest work of separation less the cost of its two cuts, which is the potential's less what the bare slabs gain in DFT. Band edges are those of the unstrained bulk crystals in HSE06, plus any spin–orbit shift from r²SCAN in VASP, lined up by the atoms' potentials in each slab's middle, and followed to the interface along any field there.", "check_against_measurements": {"summary": "The valence offsets were compared with published measurements on 103 pairs, whatever face was measured, and the conduction offsets on 40, many of them derived from measured gaps. They were 0.91 and 0.93 eV off (root mean square). Half of the valence offsets were within 0.38 eV, but 19 missed by over 1 eV, and the worst by 3.9 eV. Sorted afterwards, those with a face that is said to be made neutral by a partly filled plane, or with a warning of a field, did no better than predicting no change, and those with a gap of over 6 eV were about 1.2 eV off. The work and the dipole are unchecked. About a fifth of the library was added after this comparison: most of its magnets, ordered alloys and semimetals, every crystal of over 24 atoms, and those with Pr, Nd or a noble gas.", "properties": {"valence offset": {"bar": "missed, with a mean error in a change of 0.92 eV, against a bar of 0.35 and 1.76 for predicting no change", "least_change_taken_as_resolved": "0.95 eV"}, "conduction offset": {"bar": "missed, with a mean error in a change of 0.70 eV, against a bar of 0.35 and 1.42 for predicting no change", "least_change_taken_as_resolved": "0.95 eV"}}}, "warnings": ["Nothing tests how far the two crystals would react in time, or whether this interface could be grown. Other faces, endings or oxygen contents can give very different values."], "caution": "Some of these results are doubtful; see the notes after them.", "substrate": {"formula": "V2O5", "space_group": "P2_1/m", "lattice_lengths_A": [6.248, 3.549, 6.996], "face": "(001)", "cells_in_the_ending": 1, "outer_planes_before_relaxing": "O, VO at 1.5 Å, O₂ at 2.2 Å, V at 2.8 Å", "on_the_relaxed_bare_face": "each element's outermost atom lies at a depth of 0.0 Å for O and 1.5 Å for V", "hse06_gap_eV": 2.83, "r2scan_rvv10_gap_without_spin_orbit_coupling_eV": 1.75, "spin_orbit_coupling_included": false, "bare_ionisation_energy_eV": 9.77, "bare_electron_affinity_eV": 6.94}, "film": {"formula": "HfS2", "space_group": "P-3m1", "lattice_lengths_A": [3.63, 3.63, 5.885], "face": "(0001)", "cells_in_the_ending": 1, "outer_planes_before_relaxing": "S, Hf at 1.4 Å, S at 2.9 Å", "on_the_relaxed_bare_face": "each element's outermost atom lies at a depth of 0.0 Å for S and 1.5 Å for Hf", "note": "The lattice lengths are the unstrained crystal's, and the bare levels the strained film's.", "hse06_gap_eV": 1.85, "r2scan_rvv10_gap_without_spin_orbit_coupling_eV": 1.33, "spin_orbit_coupling_included": true, "bare_ionisation_energy_eV": 6.77, "bare_electron_affinity_eV": 4.92}, "fit": "2 cells of HfS₂(0001) on 1 of V₂O₅(001), with [11-20] along [010], in 22.2 Å² and 66 atoms; the film is strained by −0.6% and −2.2% in the plane and +0.9% along its normal", "values": {"valence_offset_eV": 2.26, "conduction_offset_eV": 1.27, "work_of_separation_J_per_m2": 0.2, "shortest_distance_across_A": 3.12, "interface_dipole_eV": -0.74, "alignment": "staggered (type II), with the lower conduction edge in V₂O₅ and the higher valence edge in HfS₂"}, "standard_errors": {"valence_offset_eV": 0.2, "conduction_offset_eV": 0.2, "interface_dipole_eV": 0.2}, "definitions": {"valence_offset_eV": "The film's valence edge less the substrate's.", "conduction_offset_eV": "The film's conduction edge less the substrate's.", "work_of_separation_J_per_m2": "The energy to part the interface into two relaxed slabs, with the film still strained.", "shortest_distance_across_A": "The shortest distance between an atom of the substrate and one of the film.", "interface_dipole_eV": "How far joining raises the film's levels against the substrate's, from where a common vacuum level puts them.", "standard_errors": "Rough allowances for tied endings, a field in a slab, charge in r²SCAN's bands or a semimetal's gap on the k-mesh. They aren't statistical, and leave out the method's own error."}, "search": ["the learned potential PET-MAD, with D3's dispersion, relaxed 32 placings, and has a work of separation of 0.33 J/m² for this one", "V₂O₅ ends, before relaxing and in one cell of its face, in O, VO at 1.5 Å, O₂ at 2.2 Å, V at 2.8 Å", "HfS₂ ends, before relaxing and in one cell of its face, in S, Hf at 1.4 Å, S at 2.9 Å"], "other_endings": [], "bonding": "shortest distance across 3.12 Å (S–O, the film's atom first); contacts within 1.17 times their covalent radii and 0.7 Å of both atoms' shortest: none", "structure": {"cell_A": [[3.549, 0.0, 0.0], [0.0, 6.248, 0.0], [0.0, 0.0, 57.6]], "symbols": "O O V O O V O O V O O V O O O O V O O V O O V O O V O O O O V O O V O O V O O V O O S Hf S S Hf S S Hf S S Hf S S Hf S S Hf S S Hf S S Hf S", "substrate_atoms": 42, "positions_from_the_learned_potential_A": [[2.66, 1.88, 6.81], [2.66, 5.88, 8.19], [2.66, 1.48, 8.31], [0.89, 1.51, 8.92], [2.66, 3.38, 9.05], [2.66, 4.91, 9.61], [0.88, 5.21, 10.07], [2.66, 0.82, 10.55], [0.88, 1.13, 11.0], [0.89, 2.66, 11.53], [2.66, 4.53, 11.7], [0.88, 4.57, 12.3], [0.89, 0.15, 12.43], [2.66, 1.95, 13.8], [0.89, 4.15, 13.81], [2.66, 5.95, 15.18], [2.66, 1.55, 15.33], [0.89, 1.56, 15.93], [2.66, 3.43, 16.08], [2.66, 4.97, 16.61], [0.89, 5.29, 17.08], [2.66, 0.85, 17.52], [0.89, 1.16, 18.0], [0.89, 2.71, 18.53], [2.66, 4.58, 18.68], [0.89, 4.58, 19.28], [0.89, 0.19, 19.43], [2.66, 1.99, 20.8], [0.89, 4.18, 20.81], [2.67, 6.01, 22.18], [2.66, 1.6, 22.31], [0.89, 1.63, 22.92], [2.67, 3.5, 23.07], [2.67, 5.03, 23.6], [0.89, 5.34, 24.06], [2.66, 0.95, 24.55], [0.89, 1.26, 24.98], [0.89, 2.78, 25.54], [2.67, 4.66, 25.68], [0.89, 4.71, 26.27], [0.89, 0.29, 26.43], [0.89, 4.27, 27.78], [2.67, 1.07, 50.79], [0.89, 2.11, 49.33], [0.89, 0.04, 47.87], [2.67, 1.09, 44.86], [0.9, 2.14, 43.4], [0.9, 0.06, 41.94], [2.67, 1.09, 38.92], [0.9, 2.14, 37.47], [0.9, 0.06, 36.01], [2.67, 1.1, 33.0], [0.89, 2.15, 31.54], [0.89, 0.09, 30.07], [0.9, 4.19, 50.79], [2.67, 5.23, 49.33], [2.67, 3.16, 47.87], [0.9, 4.21, 44.86], [2.67, 5.26, 43.4], [2.67, 3.19, 41.94], [0.9, 4.21, 38.92], [2.67, 5.26, 37.47], [2.67, 3.19, 36.01], [0.89, 4.24, 32.99], [2.67, 5.27, 31.52], [2.67, 3.2, 30.09]], "relaxed_positions_A": [[2.66, 1.88, 6.81], [2.66, 5.88, 8.19], [2.66, 1.48, 8.31], [0.89, 1.51, 8.92], [2.66, 3.38, 9.05], [2.66, 4.91, 9.61], [0.88, 5.21, 10.07], [2.66, 0.82, 10.55], [0.88, 1.13, 11.0], [0.89, 2.66, 11.53], [2.66, 4.53, 11.7], [0.88, 4.57, 12.3], [0.89, 0.15, 12.43], [2.66, 1.95, 13.8], [0.89, 4.15, 13.81], [2.66, 5.95, 15.18], [2.66, 1.55, 15.33], [0.89, 1.56, 15.93], [2.66, 3.43, 16.08], [2.66, 4.97, 16.61], [0.89, 5.29, 17.08], [2.66, 0.85, 17.52], [0.89, 1.16, 18.0], [0.89, 2.71, 18.53], [2.66, 4.58, 18.68], [0.89, 4.58, 19.28], [0.89, 0.19, 19.43], [2.66, 1.99, 20.8], [0.89, 4.18, 20.81], [2.66, 6.01, 22.18], [2.66, 1.61, 22.31], [0.89, 1.63, 22.91], [2.66, 3.5, 23.07], [2.67, 5.03, 23.6], [0.89, 5.35, 24.07], [2.67, 0.93, 24.53], [0.89, 1.24, 24.99], [0.89, 2.78, 25.53], [2.67, 4.65, 25.67], [0.89, 4.68, 26.27], [0.89, 0.28, 26.42], [0.89, 4.25, 27.77], [2.67, 1.06, 50.79], [0.89, 2.1, 49.33], [0.89, 0.03, 47.87], [2.67, 1.08, 44.86], [0.9, 2.13, 43.4], [0.9, 0.05, 41.94], [2.67, 1.08, 38.92], [0.9, 2.13, 37.46], [0.9, 0.05, 36.0], [2.67, 1.09, 33.03], [0.89, 2.15, 31.57], [0.89, 0.08, 30.09], [0.9, 4.18, 50.79], [2.67, 5.23, 49.33], [2.67, 3.15, 47.87], [0.9, 4.2, 44.86], [2.67, 5.25, 43.4], [2.67, 3.18, 41.94], [0.9, 4.2, 38.92], [2.67, 5.25, 37.46], [2.67, 3.18, 36.0], [0.89, 4.23, 33.02], [2.67, 5.27, 31.54], [2.67, 3.19, 30.11]], "largest_force_eV_per_A": 0.033}, "notes_on_the_results": {"warnings": ["In r²SCAN's narrower gaps the two crystals' bands overlap, so charge that passes between them may make the offsets too small."]}, "run_times": ["structure search with the learned potential PET-MAD and D3 (66 atoms): 109 s on 16 vCPUs (Intel Xeon).", "r²SCAN+rVV10 potentials and edges of a bulk crystal in our DFT code, 2 runs (3 to 14 atoms): 5 to 6 s each on 16 vCPUs (AMD EPYC).", "HSE06 band edges of a bulk crystal in our DFT code, 2 runs (3 to 14 atoms): 8 to 11 s each on 16 vCPUs (AMD EPYC).", "r²SCAN+rVV10 relaxation of a slab in our DFT code, 3 runs (24 to 66 atoms): 34 to 150 s each on 16 vCPUs (AMD EPYC).", "r²SCAN+rVV10 single point of a slab in our DFT code, 3 runs (24 to 66 atoms): 18 to 60 s each on 16 vCPUs (AMD EPYC)."]}